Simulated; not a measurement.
{"material": "Pmmn Cu₃Sn(100) on P-3m1 ZrSe₂(0001)", "family": "metals on semiconductors and insulators", "design": {"substrate": "ZrSe2", "film": "Cu3Sn", "fit": 1}, "method": "One abrupt interface between two stoichiometric slabs in vacuum, at 0 K, with the film strained to the substrate. Indices are on the axes of each space group's standard setting. Each crystal was relaxed beforehand in r²SCAN+rVV10 in VASP. The learned potential PET-MAD ranked its faces and endings, and with D3 chose the arrangement, and but for magnetic metals and some other magnets set the film's thinning and inner displacements and each slab's far face, which DFT holds as they are. r²SCAN+rVV10 in our DFT code (PAW, 480 eV, dipole correction) relaxed up to 6 Å on each side of the interface, and the same atoms of each slab alone, for up to three pairs of endings. The values are those of the pair with the highest work of separation less the cost of its two cuts, which is the potential's less what the bare slabs gain in DFT. Band edges are those of the unstrained bulk crystals in HSE06, plus any spin–orbit shift from r²SCAN in VASP, lined up by the atoms' potentials in each slab's middle, and followed to the interface along any field there.", "check_against_measurements": {"summary": "The barriers were compared with published measurements on 249 pairs, whatever face was measured and with a pair's two barriers related by its measured gap, and were 0.45 eV off for electrons and 0.53 for holes (root mean square), with the largest misses on wide gaps. Their differences between two substrates under one metal beat predicting none, though for electrons only narrowly without the gaps of over 5 eV, but those between two metals on one substrate didn't: they were 0.44 eV off against 0.38, though 70% of those measured at 0.2 eV or more had the right sign. The works were compared with those of 62 pairs, mostly from liquid drops on ceramics or glass and then raised by 28% (the median by which the solid metals' calculated surface energies exceed their liquids' measured surface tensions), and were 0.76 J/m² too high on average, most of all on nitrides, SiC and diamond, and their differences were worse than predicting none (1.04 against 0.54 J/m²). The dipole is unchecked. Where two metals' barriers were calculated to differ by 0.65 eV or more, the measured difference was typically a third of that, so a ranking of metals is the calculation's, and may not hold in real contacts. The 25 electron barriers that were calculated at 0.6 eV or less, with 1.5 eV or more for holes, were 0.5 eV too low on average. About a fifth of the library was added after this comparison: most of its magnets, ordered alloys and semimetals, every crystal of over 24 atoms, and those with Pr, Nd or a noble gas. Eleven electron barriers with those metals, seven of them Cr's, were then 0.77 eV off, or 0.43 without Cr on BN, which was 2.2 eV too low. Three more were stopped unfinished.", "properties": {"electron barrier": {"bar": "missed, with an error in a change of substrate of 0.63 eV, against a bar of 0.40 and 1.31 for predicting no change", "least_change_taken_as_resolved": "0.65 eV"}, "hole barrier": {"bar": "missed, with an error in a change of substrate of 0.80 eV, against a bar of 0.40 and 1.71 for predicting no change", "least_change_taken_as_resolved": "0.8 eV"}}, "failed": {"a barrier's change between two metals on one substrate": "an error of 0.44 eV, against a bar of 0.40 and 0.38 for predicting no change", "work of separation": "an error in a change of 1.04 J/m², against a bar of 0.45 and 0.54 for predicting no change"}}, "known_limit": "Against measurements of liquid metals on crystals with a gap, this method's works of separation did worse than predicting no change. They are those of ideal, clean faces, and can be many times the measured ones, above all on diamond, SiC and nitrides.", "warnings": ["Nothing tests how far the two crystals would react in time, or whether this interface could be grown. Other faces, endings or oxygen contents can give very different values."], "caution": "Some of these results are doubtful; see the notes after them.", "substrate": {"formula": "ZrSe2", "space_group": "P-3m1", "lattice_lengths_A": [3.796, 3.796, 6.192], "face": "(0001)", "cells_in_the_ending": 1, "outer_planes_before_relaxing": "Se, Zr at 1.6 Å", "on_the_relaxed_bare_face": "each element's outermost atom lies at a depth of 0.0 Å for Se and 1.6 Å for Zr", "hse06_gap_eV": 0.85, "r2scan_rvv10_gap_without_spin_orbit_coupling_eV": 0.6, "spin_orbit_coupling_included": true, "bare_ionisation_energy_eV": 5.94, "bare_electron_affinity_eV": 5.1}, "film": {"formula": "Cu3Sn", "space_group": "Pmmn", "lattice_lengths_A": [4.282, 5.459, 4.757], "face": "(100)", "cells_in_the_ending": 1, "outer_planes_before_relaxing": "Cu₃Sn, Cu₃Sn at 2.1 Å", "on_the_relaxed_bare_face": "each element's outermost atom lies at a depth of 0.0 Å for Sn and 0.3 Å for Cu", "note": "The lattice lengths are the unstrained crystal's, and the bare levels the strained film's.", "bare_work_function_eV": 4.71}, "fit": "4 cells of Cu₃Sn(100) on 9 of ZrSe₂(0001), with [01-2] along [11-20], in 112.3 Å² and 204 atoms; the film is strained by +4.3% and +3.7% in the plane and −3.3% along its normal", "values": {"electron_barrier_eV": 0.13, "hole_barrier_eV": 0.72, "work_of_separation_J_per_m2": 0.57, "shortest_distance_across_A": 2.46, "interface_dipole_eV": -0.51}, "standard_errors": {"electron_barrier_eV": 0.2, "hole_barrier_eV": 0.2, "interface_dipole_eV": 0.2}, "definitions": {"electron_barrier_eV": "The substrate's conduction edge less the Fermi level.", "hole_barrier_eV": "The Fermi level less the substrate's valence edge.", "work_of_separation_J_per_m2": "The energy to part the interface into two relaxed slabs, with the film still strained.", "shortest_distance_across_A": "The shortest distance between an atom of the substrate and one of the film.", "interface_dipole_eV": "How far joining raises the film's levels against the substrate's, from where a common vacuum level puts them.", "standard_errors": "Rough allowances for tied endings, a field in a slab, charge in r²SCAN's bands or a semimetal's gap on the k-mesh. They aren't statistical, and leave out the method's own error."}, "search": ["the learned potential PET-MAD, with D3's dispersion, relaxed 32 placings, and has a work of separation of 0.81 J/m² for this one", "ZrSe₂ ends, before relaxing and in one cell of its face, in Se, Zr at 1.6 Å", "Cu₃Sn ends, before relaxing and in one cell of its face, in Cu₃Sn, Cu₃Sn at 2.1 Å"], "other_endings": [], "bonding": "shortest distance across 2.46 Å (Cu–Se, the film's atom first); contacts within 1.17 times their covalent radii and 0.7 Å of both atoms' shortest: Cu–Se 8.0 per nm² at 2.46–2.81 Å, Sn–Se 1.8 per nm² at 2.75–2.98 Å", "structure": {"cell_A": [[11.388, 0.0, 0.0], [-5.694, 9.862, 0.0], [0.0, 0.0, 48.0]], "symbols": "Se Zr Se Se Zr Se Se Zr Se Se Zr Se Se Zr Se Se Zr Se Se Zr Se Se Zr Se Se Zr Se Se Zr Se Se Zr Se Se Zr Se Se Zr Se Se Zr Se Se Zr Se Se Zr Se Se Zr Se Se Zr Se Se Zr Se Se Zr Se Se Zr Se Se Zr Se Se Zr Se Se Zr Se Se Zr Se Se Zr Se Se Zr Se Se Zr Se Se Zr Se Se Zr Se Se Zr Se Se Zr Se Se Zr Se Se Zr Se Se Zr Se Se Zr Se Cu Cu Cu Sn Cu Cu Cu Sn Cu Cu Cu Sn Cu Cu Cu Sn Cu Cu Cu Sn Cu Cu Cu Sn Cu Cu Cu Sn Cu Cu Cu Sn Cu Cu Cu Sn Cu Cu Cu Sn Cu Cu Cu Sn Cu Cu Cu Sn Cu Cu Cu Sn Cu Cu Cu Sn Cu Cu Cu Sn Cu Cu Cu Sn Cu Cu Cu Sn Cu Cu Cu Sn Cu Cu Cu Sn Cu Cu Cu Sn Cu Cu Cu Sn Cu Cu Cu Sn Cu Cu Cu Sn Cu Cu Cu Sn", "substrate_atoms": 108, "positions_from_the_learned_potential_A": [[1.9, 1.1, 6.72], [5.69, 9.85, 8.29], [-0.0, 2.19, 9.84], [1.9, 1.1, 12.86], [0.0, 0.0, 14.43], [-0.0, 2.19, 16.0], [1.9, 1.1, 19.05], [0.0, 0.0, 20.62], [-0.0, 2.19, 22.19], [1.9, 1.12, 25.14], [11.36, 0.03, 26.66], [0.02, 2.18, 28.47], [0.0, 4.38, 6.72], [9.48, 3.28, 8.29], [-1.9, 5.48, 9.84], [-0.0, 4.38, 12.86], [-1.9, 3.29, 14.43], [-1.9, 5.48, 16.0], [-0.0, 4.38, 19.05], [-1.9, 3.29, 20.62], [-1.9, 5.48, 22.19], [-0.02, 4.39, 25.24], [9.48, 3.29, 26.79], [-2.0, 5.53, 28.34], [-1.9, 7.67, 6.72], [7.59, 6.57, 8.29], [-3.8, 8.77, 9.84], [-1.9, 7.67, 12.86], [-3.8, 6.57, 14.43], [-3.8, 8.77, 16.0], [-1.9, 7.67, 19.05], [-3.8, 6.57, 20.62], [-3.8, 8.77, 22.19], [-1.81, 7.64, 25.14], [7.58, 6.55, 26.54], [-3.8, 8.73, 28.11], [5.7, 1.1, 6.72], [-1.9, 9.85, 8.29], [3.79, 2.19, 9.84], [5.69, 1.1, 12.86], [3.8, -0.0, 14.43], [3.8, 2.19, 16.0], [5.69, 1.1, 19.05], [3.8, -0.0, 20.62], [3.8, 2.19, 22.19], [5.76, 1.07, 25.19], [-1.88, 9.86, 26.63], [3.75, 2.1, 28.3], [3.8, 4.38, 6.72], [1.89, 3.28, 8.29], [1.9, 5.48, 9.84], [3.8, 4.38, 12.86], [1.9, 3.29, 14.43], [1.9, 5.48, 16.0], [3.8, 4.38, 19.05], [1.9, 3.29, 20.62], [1.9, 5.48, 22.19], [3.77, 4.36, 25.15], [1.89, 3.28, 26.73], [2.02, 5.48, 28.36], [1.9, 7.67, 6.72], [-0.0, 6.57, 8.29], [-0.0, 8.77, 9.84], [1.9, 7.67, 12.86], [-0.0, 6.57, 14.43], [-0.0, 8.77, 16.0], [1.9, 7.67, 19.05], [-0.0, 6.57, 20.62], [-0.0, 8.77, 22.19], [1.86, 7.72, 25.24], [0.02, 6.57, 26.78], [-0.06, 8.77, 28.48], [9.49, 1.1, 6.72], [1.89, 9.85, 8.29], [7.59, 2.19, 9.84], [9.49, 1.1, 12.86], [7.59, -0.0, 14.43], [7.59, 2.19, 16.0], [9.49, 1.1, 19.05], [7.59, -0.0, 20.62], [7.59, 2.19, 22.19], [9.42, 1.11, 25.23], [7.59, 0.0, 26.85], [7.52, 2.28, 28.38], [7.59, 4.38, 6.72], [5.69, 3.28, 8.29], [5.69, 5.48, 9.84], [7.59, 4.38, 12.86], [5.69, 3.29, 14.43], [5.69, 5.48, 16.0], [7.59, 4.38, 19.05], [5.69, 3.29, 20.62], [5.69, 5.48, 22.19], [7.6, 4.3, 25.14], [5.66, 3.29, 26.67], [5.74, 5.53, 28.26], [5.7, 7.67, 6.72], [3.79, 6.57, 8.29], [3.79, 8.77, 9.84], [5.69, 7.67, 12.86], [3.8, 6.57, 14.43], [3.8, 8.77, 16.0], [5.69, 7.67, 19.05], [3.8, 6.57, 20.62], [3.8, 8.77, 22.19], [5.67, 7.71, 25.08], [3.82, 6.57, 26.64], [3.88, 8.7, 28.35], [1.94, 4.91, 40.92], [2.88, 2.53, 40.97], [1.63, 0.36, 40.97], [0.14, 2.67, 41.28], [2.98, 1.02, 38.95], [1.6, 3.37, 38.98], [0.27, 1.04, 38.98], [4.49, 3.44, 39.05], [1.83, 4.97, 36.97], [2.97, 2.62, 36.95], [1.59, 0.23, 36.95], [0.16, 2.65, 36.88], [2.83, 1.11, 34.9], [1.77, 3.5, 34.92], [0.24, 0.82, 34.91], [4.54, 3.44, 34.89], [1.88, 4.96, 32.9], [3.01, 2.64, 32.87], [1.63, 0.38, 32.79], [0.13, 2.66, 32.98], [2.95, 1.16, 30.79], [1.61, 3.39, 30.93], [0.29, 1.1, 30.78], [4.59, 3.44, 30.84], [-2.33, 7.38, 40.92], [-1.39, 5.0, 40.97], [8.74, 2.82, 40.97], [7.25, 5.13, 41.28], [-1.29, 3.49, 38.95], [-2.67, 5.83, 38.98], [7.38, 3.51, 38.98], [0.22, 5.9, 39.05], [-2.44, 7.44, 36.97], [-1.3, 5.09, 36.95], [8.71, 2.7, 36.95], [7.28, 5.11, 36.88], [-1.48, 3.58, 34.93], [-2.62, 5.94, 34.87], [7.34, 3.4, 34.88], [0.23, 5.89, 34.86], [-2.35, 7.37, 32.78], [-1.42, 5.0, 32.88], [8.69, 2.72, 32.87], [7.23, 5.1, 32.69], [-1.33, 3.47, 30.86], [-2.46, 5.89, 30.74], [7.39, 3.17, 30.76], [0.24, 5.87, 30.96], [6.21, 2.45, 40.92], [7.15, 0.07, 40.97], [0.2, 7.75, 40.97], [4.41, 0.2, 41.28], [1.56, 8.42, 38.95], [5.87, 0.9, 38.98], [-1.16, 8.44, 38.98], [8.76, 0.97, 39.05], [6.1, 2.51, 36.97], [7.24, 0.16, 36.95], [0.17, 7.63, 36.95], [4.43, 0.18, 36.88], [1.45, 8.48, 34.9], [6.01, 1.01, 34.91], [-1.21, 8.25, 34.89], [8.82, 0.94, 34.87], [6.11, 2.51, 32.88], [7.2, 0.13, 32.89], [0.19, 7.73, 32.87], [4.4, 0.19, 32.87], [1.37, 8.57, 30.8], [5.94, 0.99, 30.9], [-1.15, 8.36, 30.79], [8.85, 0.89, 30.94], [4.79, 9.84, 40.92], [5.73, 7.46, 40.97], [4.47, 5.29, 40.97], [2.98, 7.6, 41.28], [5.83, 5.96, 38.95], [4.45, 8.3, 38.98], [3.11, 5.97, 38.98], [-4.05, 8.37, 39.05], [10.37, 0.04, 36.97], [5.82, 7.55, 36.95], [4.44, 5.16, 36.95], [3.01, 7.58, 36.88], [5.74, 6.02, 34.87], [4.55, 8.34, 34.86], [3.11, 5.87, 34.88], [-4.03, 8.35, 34.78], [4.81, 9.85, 32.84], [5.74, 7.46, 32.77], [4.44, 5.21, 32.84], [2.98, 7.57, 32.72], [5.6, 6.06, 30.69], [4.61, 8.46, 30.73], [2.99, 5.64, 30.75], [-3.99, 8.39, 30.84]], "relaxed_positions_A": [[1.9, 1.1, 6.72], [5.69, 9.85, 8.29], [-0.0, 2.19, 9.84], [1.9, 1.1, 12.86], [0.0, 0.0, 14.43], [0.0, 2.19, 16.0], [1.9, 1.1, 19.05], [0.0, 0.0, 20.62], [0.0, 2.19, 22.19], [1.9, 1.12, 25.14], [11.36, 0.03, 26.65], [0.02, 2.17, 28.45], [0.0, 4.38, 6.72], [9.48, 3.28, 8.29], [-1.9, 5.48, 9.84], [0.0, 4.38, 12.86], [-1.9, 3.29, 14.43], [-1.9, 5.48, 16.0], [0.0, 4.38, 19.05], [-1.9, 3.29, 20.62], [-1.9, 5.48, 22.19], [-0.01, 4.4, 25.25], [9.49, 3.3, 26.78], [-2.0, 5.53, 28.34], [-1.9, 7.67, 6.72], [7.59, 6.57, 8.29], [-3.8, 8.77, 9.84], [-1.9, 7.67, 12.86], [-3.8, 6.57, 14.43], [-3.8, 8.77, 16.0], [-1.9, 7.67, 19.05], [-3.8, 6.57, 20.62], [-3.8, 8.77, 22.19], [-1.8, 7.64, 25.15], [7.59, 6.56, 26.54], [-3.8, 8.73, 28.12], [5.7, 1.1, 6.72], [-1.9, 9.85, 8.29], [3.79, 2.19, 9.84], [5.69, 1.1, 12.86], [3.8, 0.0, 14.43], [3.8, 2.19, 16.0], [5.69, 1.1, 19.05], [3.8, 0.0, 20.62], [3.8, 2.19, 22.19], [5.77, 1.08, 25.19], [-1.88, 9.87, 26.62], [3.75, 2.11, 28.32], [3.8, 4.38, 6.72], [1.89, 3.28, 8.29], [1.9, 5.48, 9.84], [3.8, 4.38, 12.86], [1.9, 3.29, 14.43], [1.9, 5.48, 16.0], [3.8, 4.38, 19.05], [1.9, 3.29, 20.62], [1.9, 5.48, 22.19], [3.77, 4.36, 25.15], [1.9, 3.28, 26.75], [2.03, 5.48, 28.36], [1.9, 7.67, 6.72], [-0.0, 6.57, 8.29], [-0.0, 8.77, 9.84], [1.9, 7.67, 12.86], [0.0, 6.57, 14.43], [0.0, 8.77, 16.0], [1.9, 7.67, 19.05], [0.0, 6.57, 20.62], [0.0, 8.77, 22.19], [1.87, 7.72, 25.24], [0.03, 6.57, 26.81], [-0.05, 8.77, 28.48], [9.49, 1.1, 6.72], [1.89, 9.85, 8.29], [7.59, 2.19, 9.84], [9.49, 1.1, 12.86], [7.59, 0.0, 14.43], [7.59, 2.19, 16.0], [9.49, 1.1, 19.05], [7.59, 0.0, 20.62], [7.59, 2.19, 22.19], [9.42, 1.11, 25.23], [7.6, 0.0, 26.85], [7.54, 2.31, 28.38], [7.59, 4.38, 6.72], [5.69, 3.28, 8.29], [5.69, 5.48, 9.84], [7.59, 4.38, 12.86], [5.69, 3.29, 14.43], [5.69, 5.48, 16.0], [7.59, 4.38, 19.05], [5.69, 3.29, 20.62], [5.69, 5.48, 22.19], [7.61, 4.31, 25.12], [5.68, 3.3, 26.67], [5.74, 5.55, 28.26], [5.7, 7.67, 6.72], [3.79, 6.57, 8.29], [3.79, 8.77, 9.84], [5.69, 7.67, 12.86], [3.8, 6.57, 14.43], [3.8, 8.77, 16.0], [5.69, 7.67, 19.05], [3.8, 6.57, 20.62], [3.8, 8.77, 22.19], [5.68, 7.71, 25.07], [3.83, 6.57, 26.62], [3.9, 8.7, 28.34], [1.93, 4.92, 40.95], [2.87, 2.54, 41.01], [1.61, 0.36, 41.01], [0.12, 2.67, 41.31], [2.97, 1.03, 38.99], [1.59, 3.37, 39.01], [0.25, 1.05, 39.01], [4.48, 3.44, 39.08], [1.82, 4.98, 37.01], [2.96, 2.63, 36.98], [1.58, 0.24, 36.98], [0.15, 2.65, 36.91], [2.81, 1.12, 34.92], [1.78, 3.5, 34.95], [0.24, 0.8, 34.95], [4.55, 3.44, 34.91], [1.89, 4.95, 32.92], [2.99, 2.65, 32.88], [1.61, 0.38, 32.81], [0.1, 2.67, 33.0], [2.92, 1.16, 30.82], [1.58, 3.38, 30.93], [0.26, 1.11, 30.77], [4.58, 3.41, 30.86], [-2.34, 7.38, 40.95], [-1.4, 5.0, 41.01], [8.73, 2.83, 41.01], [7.24, 5.14, 41.31], [-1.3, 3.49, 38.99], [-2.68, 5.84, 39.01], [7.37, 3.51, 39.01], [0.21, 5.91, 39.08], [-2.45, 7.44, 37.01], [-1.31, 5.09, 36.98], [8.7, 2.7, 36.98], [7.27, 5.12, 36.91], [-1.5, 3.59, 34.96], [-2.61, 5.93, 34.9], [7.34, 3.4, 34.91], [0.25, 5.88, 34.87], [-2.35, 7.36, 32.81], [-1.43, 5.0, 32.9], [8.67, 2.72, 32.89], [7.23, 5.1, 32.69], [-1.33, 3.47, 30.89], [-2.44, 5.91, 30.73], [7.39, 3.14, 30.77], [0.25, 5.85, 30.99], [6.2, 2.45, 40.95], [7.14, 0.07, 41.01], [0.19, 7.76, 41.01], [4.39, 0.21, 41.31], [1.55, 8.43, 38.99], [5.86, 0.9, 39.01], [-1.17, 8.44, 39.01], [8.75, 0.98, 39.08], [6.09, 2.51, 37.01], [7.23, 0.16, 36.98], [0.16, 7.63, 36.98], [4.42, 0.19, 36.91], [1.44, 8.49, 34.92], [6.01, 1.01, 34.94], [-1.21, 8.25, 34.93], [8.82, 0.92, 34.89], [6.13, 2.5, 32.9], [7.19, 0.15, 32.9], [0.18, 7.72, 32.89], [4.38, 0.2, 32.9], [1.33, 8.59, 30.82], [5.92, 0.98, 30.92], [-1.17, 8.37, 30.8], [8.85, 0.88, 30.96], [4.78, 9.85, 40.95], [5.72, 7.47, 41.01], [4.46, 5.29, 41.01], [2.97, 7.6, 41.31], [5.82, 5.96, 38.99], [4.44, 8.3, 39.01], [3.1, 5.98, 39.01], [-4.06, 8.38, 39.08], [10.36, 0.05, 37.01], [5.8, 7.56, 36.98], [4.43, 5.17, 36.98], [3.0, 7.58, 36.91], [5.73, 6.03, 34.89], [4.56, 8.33, 34.89], [3.12, 5.88, 34.91], [-4.02, 8.33, 34.82], [4.82, 9.83, 32.85], [5.74, 7.46, 32.78], [4.43, 5.22, 32.84], [2.98, 7.58, 32.7], [5.6, 6.06, 30.68], [4.65, 8.48, 30.72], [2.99, 5.6, 30.75], [-3.98, 8.39, 30.85]], "largest_force_eV_per_A": 0.028}, "notes_on_the_results": {"warnings": ["The Fermi level has reached r²SCAN's own conduction band, whose carriers hold it back, so the barriers are less sure. The edges are read just behind the relaxed atoms."]}, "run_times": ["structure search with the learned potential PET-MAD and D3 (204 atoms): 186 s on 16 vCPUs (Intel Xeon).", "r²SCAN+rVV10 potentials and edges of a bulk crystal in our DFT code (3 atoms): 6 s on 16 vCPUs (AMD EPYC).", "HSE06 band edges of a bulk crystal in our DFT code (3 atoms): 7 s on 16 vCPUs (AMD EPYC).", "r²SCAN+rVV10 relaxation of a slab in our DFT code, 3 runs (96 to 204 atoms): 137 to 802 s each on 16 vCPUs (Intel Xeon).", "r²SCAN+rVV10 single point of a slab in our DFT code (204 atoms): 522 s on 60 vCPUs (Intel Xeon).", "r²SCAN+rVV10 single point of a slab in our DFT code, 2 runs (96 to 108 atoms): 416 to 563 s each on 16 vCPUs (Intel Xeon)."]}